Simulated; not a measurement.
{"formula": "BaGeB2Se6", "space_group": "P1", "property": "infrared spectrum", "method": {"name": "r²SCAN, from the harmonic vibrations at Γ and the Born charges", "program": "dft", "known_error": "In our tests of r²SCAN on 200 measured infrared and Raman lines of 41 crystals, half of the frequencies were within 1.6% and nine in ten within 7%, soft ones worst, but no intensity was compared with a measurement."}, "notes": ["By symmetry, the optical modes are 27A, seen in both Raman and infrared spectra.", "Only a few kinds of bond are examined in naming a mode's motion, so it may also stretch others.", "The lines are at their harmonic, transverse frequencies. Stability away from Γ wasn't calculated. Intensities are areas, averaged over directions and for a mole of the formula as it's written. A relative one has the largest as 100. Only the main shares of the kinetic energy are given.", "The remaining notes are on the crystal's structure and ground state.", "The gap in r²SCAN is typically 20 to 30% too narrow, by our tests."], "caution": "Some of these results are doubtful; see the notes after them.", "structure": {"cell": {"a": 6.151, "b": 6.289, "c": 6.422, "alpha": 102.78, "beta": 98.16, "gamma": 100.88}, "sites": [["Ba", "1a", 0, 0, 0], ["Ge", "1a", 0.4555, 0.2016, 0.5928], ["B", "1a", 0.185, 0.6051, 0.4301], ["B", "1a", 0.6118, 0.4665, 0.1904], ["Se", "1a", 0.1144, 0.3165, 0.5376], ["Se", "1a", 0.3106, 0.565, 0.1492], ["Se", "1a", 0.3901, 0.8558, 0.6922], ["Se", "1a", 0.5648, 0.1526, 0.2479], ["Se", "1a", 0.7351, 0.4302, 0.8992], ["Se", "1a", 0.8817, 0.7108, 0.3939]], "relaxed_in": "r²SCAN", "starting_structure": "a guess, made by putting other elements into another crystal's structure, and relaxing or resizing it with learned potentials"}, "values": {"infrared_active_lines": 27, "strongest_line_cm-1": 521, "its_intensity_km_per_mol": 520, "total_intensity_km_per_mol": 2526, "highest_polar_longitudinal_frequency_cm-1": 628, "lines": [{"frequency_cm-1": 56, "symmetry": "A", "relative_intensity": 8, "raman_active": true, "kinetic_energy": "Ba 69%, Se 25%"}, {"frequency_cm-1": 65, "symmetry": "A", "relative_intensity": 16, "raman_active": true, "kinetic_energy": "Ba 74%, Se 22%"}, {"frequency_cm-1": 69, "symmetry": "A", "relative_intensity": 8, "raman_active": true, "kinetic_energy": "Ba 65%, Se 29%"}, {"frequency_cm-1": 90, "symmetry": "A", "relative_intensity": 3, "raman_active": true, "kinetic_energy": "Se 83%"}, {"frequency_cm-1": 97, "symmetry": "A", "relative_intensity": 4, "raman_active": true, "kinetic_energy": "Se 87%"}, {"frequency_cm-1": 105, "symmetry": "A", "relative_intensity": 3, "raman_active": true, "kinetic_energy": "Se 86%"}, {"frequency_cm-1": 108, "symmetry": "A", "relative_intensity": 5, "raman_active": true, "kinetic_energy": "Se 90%"}, {"frequency_cm-1": 111, "symmetry": "A", "relative_intensity": 1, "raman_active": true, "kinetic_energy": "Se 96%"}, {"frequency_cm-1": 120, "symmetry": "A", "relative_intensity": 2, "raman_active": true, "kinetic_energy": "Se 82%"}, {"frequency_cm-1": 139, "symmetry": "A", "relative_intensity": 14, "raman_active": true, "kinetic_energy": "Se 74%, Ge 23%"}, {"frequency_cm-1": 150, "symmetry": "A", "relative_intensity": 6, "raman_active": true, "kinetic_energy": "Se 86%"}, {"frequency_cm-1": 157, "symmetry": "A", "relative_intensity": 0, "raman_active": true, "kinetic_energy": "Se 91%"}, {"frequency_cm-1": 165, "symmetry": "A", "relative_intensity": 0, "raman_active": true, "kinetic_energy": "Se 92%"}, {"frequency_cm-1": 180, "symmetry": "A", "relative_intensity": 2, "raman_active": true, "kinetic_energy": "Se 93%"}, {"frequency_cm-1": 187, "symmetry": "A", "relative_intensity": 2, "raman_active": true, "kinetic_energy": "Se 97%"}, {"frequency_cm-1": 217, "symmetry": "A", "relative_intensity": 2, "raman_active": true, "kinetic_energy": "Se 97%"}, {"frequency_cm-1": 226, "symmetry": "A", "relative_intensity": 2, "raman_active": true, "kinetic_energy": "Se 99%"}, {"frequency_cm-1": 234, "symmetry": "A", "relative_intensity": 0, "raman_active": true, "kinetic_energy": "Se 99%"}, {"frequency_cm-1": 265, "symmetry": "A", "relative_intensity": 25, "raman_active": true, "kinetic_energy": "Ge 52%, Se 48%"}, {"frequency_cm-1": 277, "symmetry": "A", "relative_intensity": 22, "raman_active": true, "kinetic_energy": "Ge 56%, Se 43%"}, {"frequency_cm-1": 292, "symmetry": "A", "relative_intensity": 23, "raman_active": true, "kinetic_energy": "Ge 54%, Se 45%"}, {"frequency_cm-1": 513, "symmetry": "A", "relative_intensity": 31, "raman_active": true, "kinetic_energy": "B 94%", "motion": "stretches B–Se"}, {"frequency_cm-1": 521, "symmetry": "A", "relative_intensity": 100, "raman_active": true, "kinetic_energy": "B 93%", "motion": "stretches B–Se"}, {"frequency_cm-1": 543, "symmetry": "A", "relative_intensity": 29, "raman_active": true, "kinetic_energy": "B 94%", "motion": "stretches B–Se"}, {"frequency_cm-1": 566, "symmetry": "A", "relative_intensity": 90, "raman_active": true, "kinetic_energy": "B 94%", "motion": "stretches B–Se"}, {"frequency_cm-1": 594, "symmetry": "A", "relative_intensity": 50, "raman_active": true, "kinetic_energy": "B 93%", "motion": "stretches B–Se"}, {"frequency_cm-1": 622, "symmetry": "A", "relative_intensity": 36, "raman_active": true, "kinetic_energy": "B 95%", "motion": "stretches B–Se"}]}, "ground_state": {"method": "r²SCAN", "program": "dft", "energy_above_hull_meV_per_atom": 0, "magnetic_order": "none"}, "notes_on_the_results": {"notes": ["The second strongest line, at 566 cm⁻¹, is 90% as strong as the strongest, so a small error could make them change places.", "The Born charges, as means over directions and each element's atoms, are 3.07 for Ba, 2.58 for Ge, 1.60 for B and −1.48 for Se. A line's dipole needn't follow from the mean Born charges, since their principal values run from 1.23 to 1.89 for B and from −2.06 to −1.02 for Se."]}, "run_times": {"this_property": ["r²SCAN DFPT Γ-point phonons, permittivity and Born charges with their ground state (10 atoms, 80 k-points, further k-points of its own for the field's response): 66 s on 16 vCPUs (AMD EPYC)."]}}